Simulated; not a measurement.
{"property": "local vibrational modes of a defect", "host": "monoclinic ZrO₂", "formula": "ZrO2", "defect": "Ge on a site of Zr paired with N on a site of O", "symbol": "Ge_Zr–N_O", "charge": "+4", "space_group_of_the_host": "P2_1/c", "series": ["Local modes of N on a site of O paired with another defect, in monoclinic ZrO₂", "Local modes of Ge_Zr–N_O in monoclinic ZrO₂, by charge", "Local modes of Ge_Zr–N_O(+4) across hosts"], "method": "Every value is calculated by DFT, and not measured, in the plane-wave PAW program VASP 6.6.1, and is in the meta-GGA r²SCAN unless it's under another method's name. The cell has 72 sites, on the lattice of r²SCAN in our DFT code, with one mean-value k-point, a cutoff of 500 eV and the PAW files Ge_d, N_GW_new, O_GW_new and Zr_sv_GW. Its charge has a uniform background, and its forces no correction for that. Each run began with a rough one in PBEsol, from neutral atoms, whose mismatch in charge can set off a BRMIX warning there. The form and spin that it starts from were the lowest at this charge in HSE06, in a search of many sites, shapes and spins in our DFT code, on an earlier build, in which this charge is stable for some Fermi levels. That leaves out states whose carrier spreads into the host's bands. Such a search misses a lower form in about 4% of cases. r²SCAN relaxed that start, and moved the light atom (N#1) by ±0.02 Å along three axes. The other force constants began as the perfect supercell's in r²SCAN, with guessed springs for new bonds. Those that a local mode needs were then calculated, by further moves along it, until at least 95% of it lay along calculated moves. That analysis is by our own code. To compare methods, the screened hybrid HSE06 and the GGAs PBEsol and RPBE were each set to relax the defect in that cell, and to move it there along the highest of those modes, up to three (only the highest of a degenerate set), allowing for a small change in their shape. All keep that one lattice. Each method's own would change its values. There is no dispersion term, spin–orbit coupling, temperature or zero-point expansion of the lattice.", "lab_check": "For modes of heavier atoms, r²SCAN passed a check against 45 measured lines in semiconductors, with none in an oxide. It found no mode for one. Its harmonic values of the rest were 2.0% off on average and 9% at worst, and its changes between defects in one host were 8% off, with the right sign in 269 of the 270 that were over 3%. HSE06 was about 2% off, and PBEsol and RPBE 3 to 4% too low. Over both H and heavier atoms, 45 isotope shifts were 4.6% off. Most of the measured lines were read in abstracts, reviews and tables, and no mode in a gap of the host's bands was among them.", "known_error": "In 95 defects in oxides, nitrides and other crystals with wide gaps, a cell of about twice this size changed local modes by 0.5% on average and 2.6% at most, but for one that relaxed otherwise. A 2×2×2 k-mesh changed those of about 120 defects by 0.2% on average and 3% at most. Harder PAW files at 950 eV changed 115 defects' modes by 0.5% on average and 7% at most. Moving every atom changed three defects' by at most 0.2%. A mode near a band's edge can count as local in one cell and not in another, and one can be missed if it's weakly localised, above all in a gap, or if it lies mostly on a displaced neighbour. Under 1,000 cm⁻¹ HSE06's values, which come from its forces, are now and then rough. ", "definitions": "A local mode here lies outside the perfect crystal's phonon bands (over 1% above their top, or in a gap and 2.5% clear of them), and has at least 30% of its kinetic energy on the light atoms and their neighbours. The defect's other atoms may have modes of their own, which are given apart, and only where they were calculated and lie over 2% above the bands. The point group is that of the atoms within about 3 Å of the defect, to 0.05 Å. Modes that it makes degenerate are given as one, at their mean, since the cell's shape and its k-points can split them, and can lower the point group too. Wavenumbers are harmonic unless they're called anharmonic, and are for each element's commonest isotope. Whether a mode shows in infrared absorption or Raman scattering isn't calculated. A light atom's force constants and own wavenumbers are with every other atom held, along its three principal axes, and aren't lines of a spectrum. Its quartiles are those of the wavenumbers among which its kinetic energy along that axis is shared once all atoms move. Inside the host's bands these are rough, since they rest mostly on the perfect crystal's force constants, and are no sharp lines. A small v is a vacancy.", "structure_in_r²SCAN": {"shape": "One Ge lies 0.86 Å from a 7-fold site of Zr, with 4 O at 1.80 to 1.88 Å and 1 N at 1.91 Å. One N lies between the sites, with 2 O at 1.29 to 1.35 Å, 1 Ge at 1.91 Å and 1 Zr at 2.84 Å. A 3-fold site of O is empty, 2.76 Å from the Ge and 1.79 Å from the N. Those two atoms are 1.91 Å apart.", "point_group": "C1", "atoms_Å": {"N#1": "0.000 0.000 0.000", "O#2": "-0.413 -0.872 0.860", "O#3": "-0.104 -0.365 -1.294", "Ge#4": "1.744 0.661 0.392", "Zr#5": "-1.712 0.913 -2.075"}, "largest_force_left_eV/Å": 0.01}, "electrons_in_r²SCAN": {"net_spin_μB": 1, "moments_in_the_atoms'_spheres_μB": {"N#1": 0.4, "O#2": 0.23, "O#3": 0.1}, "least_gap_within_one_spin_at_the_k_point_eV": 1.82, "energies_of_other_net_spins_above_it_unrelaxed_eV": {"3 μB": 4.49}}, "top_of_the_host's_phonon_bands_in_r²SCAN": "806 cm⁻¹, from the force constants of a perfect cell of 144 sites. Those lack the long-range field of the longest longitudinal optical waves, which may lie higher, or in a gap. Without that field a gap among the optical bands can also close, and a mode in it then isn't listed.", "local_modes": [{"r²SCAN_wavenumber_cm⁻¹": 1267, "degeneracy": 1, "lies": "57% above the host's phonon bands", "motion": "It mainly stretches O#2–N#1.", "shares_of_its_kinetic_energy": {"N#1": 0.56, "O#2": 0.39, "O#3": 0.04}, "moves_for_a_longest_of_1": {"N#1": "0.53 0.81 -0.24", "O#2": "-0.32 -0.57 0.43", "O#3": "-0.05 -0.13 -0.20"}, "changes_of_bonds_with_those_moves": {"N#1–O#2": 1.65, "N#1–O#3": 0.26, "N#1–Ge#4": -0.75, "N#1–Zr#5": -0.12}, "isotopes_in_r²SCAN": [{"change": "¹⁵N in place of ¹⁴N at N#1", "wavenumber_cm⁻¹": 1243, "shift_cm⁻¹": -23.7}, {"change": "¹⁸O in place of ¹⁶O at O#2", "wavenumber_cm⁻¹": 1239, "shift_cm⁻¹": -27.5}], "by_method_cm⁻¹": {"r²SCAN": 1267, "HSE06": 1355, "PBEsol": 1235, "RPBE": 1218}, "methods'_range_as_%_of_their_mean": 10.9}, {"r²SCAN_wavenumber_cm⁻¹": 1041, "degeneracy": 1, "lies": "29% above the host's phonon bands", "motion": "It mainly stretches O#3–N#1.", "shares_of_its_kinetic_energy": {"N#1": 0.63, "O#3": 0.3, "O#2": 0.05}, "moves_for_a_longest_of_1": {"N#1": "0.20 0.17 0.96", "O#2": "0.01 0.09 -0.24", "O#3": "-0.08 -0.25 -0.58"}, "changes_of_bonds_with_those_moves": {"N#1–O#2": -0.69, "N#1–O#3": 1.62, "N#1–Ge#4": -0.47, "N#1–Zr#5": 0.78}, "isotopes_in_r²SCAN": [{"change": "¹⁵N in place of ¹⁴N at N#1", "wavenumber_cm⁻¹": 1019, "shift_cm⁻¹": -22.0}, {"change": "¹⁸O in place of ¹⁶O at O#3", "wavenumber_cm⁻¹": 1024, "shift_cm⁻¹": -17.1}], "by_method_cm⁻¹": {"r²SCAN": 1041, "HSE06": 1138, "PBEsol": 1044, "RPBE": 1002}, "methods'_range_as_%_of_their_mean": 12.8}], "light_atoms_in_r²SCAN": [{"atom": "N#1", "neighbours_Å": {"O#2": 1.293, "O#3": 1.349, "Ge#4": 1.906, "Zr#5": 2.84}, "principal_axes": [{"axis": "0.60 0.79 -0.15", "force_constant_eV/Å²": 53.0, "own_wavenumber_cm⁻¹": 1014, "quartiles_cm⁻¹": [630, 1270, 1270]}, {"axis": "-0.16 -0.06 -0.98", "force_constant_eV/Å²": 37.6, "own_wavenumber_cm⁻¹": 854, "quartiles_cm⁻¹": [290, 1040, 1040]}, {"axis": "0.79 -0.61 -0.09", "force_constant_eV/Å²": 10.9, "own_wavenumber_cm⁻¹": 460, "quartiles_cm⁻¹": [320, 480, 500]}]}], "bonds_by_method_Å": {"N#1–O#2": {"r²SCAN": 1.293, "HSE06": 1.28, "PBEsol": 1.296, "RPBE": 1.302}}, "host_crystal": {"primitive_cell_Å": ["5.1534 0.0000 -0.0098", "0.0000 5.2249 0.0000", "-0.8617 0.0000 5.2606"], "supercell_matrices": {"72 sites": [[-1, 1, 1], [-1, -1, 1], [1, 0, 2]]}}, "run_times": ["r²SCAN relaxation, force constants and local modes, in VASP, in the small cell (72 atoms): 6,604 s on 16 vCPUs (AMD EPYC).", "HSE06 relaxation and displacements, in VASP, in the small cell (72 atoms): 9,024 s on 32 vCPUs (Intel Xeon).", "PBEsol relaxation and displacements, in VASP, in the small cell (72 atoms): 1,137 s on 16 vCPUs (AMD EPYC).", "RPBE relaxation and displacements, in VASP, in the small cell (72 atoms): 3,135 s on 16 vCPUs (AMD EPYC).", "r²SCAN single point at another spin, in VASP, in the small cell (72 atoms): 342 s on 16 vCPUs (AMD EPYC)."]}